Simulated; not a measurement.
{"material": "Pm-3m NiAl(110) on P-4m2 Si₃Ge(112) [diamond structure (110)]", "family": "metals on semiconductors and insulators", "design": {"substrate": "Si3Ge", "film": "NiAl", "fit": 1}, "method": "One abrupt interface between two stoichiometric slabs in vacuum, at 0 K, with the film strained to the substrate. Indices are on the axes of each space group's standard setting. Each crystal was relaxed beforehand in r²SCAN+rVV10 in VASP. The learned potential PET-MAD ranked its faces and endings, and with D3 chose the arrangement, and but for magnetic metals and some other magnets set the film's thinning and inner displacements and each slab's far face, which DFT holds as they are. r²SCAN+rVV10 in our DFT code (PAW, 480 eV, dipole correction) relaxed up to 6 Å on each side of the interface, and the same atoms of each slab alone, for up to three pairs of endings. The values are those of the pair with the highest work of separation less the cost of its two cuts, which is the potential's less what the bare slabs gain in DFT. Band edges are those of the unstrained bulk crystals in HSE06, plus any spin–orbit shift from r²SCAN in VASP, lined up by the atoms' potentials in each slab's middle, and followed to the interface along any field there.", "check_against_measurements": {"summary": "The barriers were compared with published measurements on 249 pairs, whatever face was measured and with a pair's two barriers related by its measured gap, and were 0.45 eV off for electrons and 0.53 for holes (root mean square), with the largest misses on wide gaps. Their differences between two substrates under one metal beat predicting none, though for electrons only narrowly without the gaps of over 5 eV, but those between two metals on one substrate didn't: they were 0.44 eV off against 0.38, though 70% of those measured at 0.2 eV or more had the right sign. The works were compared with those of 62 pairs, mostly from liquid drops on ceramics or glass and then raised by 28% (the median by which the solid metals' calculated surface energies exceed their liquids' measured surface tensions), and were 0.76 J/m² too high on average, most of all on nitrides, SiC and diamond, and their differences were worse than predicting none (1.04 against 0.54 J/m²). The dipole is unchecked. Where two metals' barriers were calculated to differ by 0.65 eV or more, the measured difference was typically a third of that, so a ranking of metals is the calculation's, and may not hold in real contacts. The 25 electron barriers that were calculated at 0.6 eV or less, with 1.5 eV or more for holes, were 0.5 eV too low on average. About a fifth of the library was added after this comparison: most of its magnets, ordered alloys and semimetals, every crystal of over 24 atoms, and those with Pr, Nd or a noble gas. Eleven electron barriers with those metals, seven of them Cr's, were then 0.77 eV off, or 0.43 without Cr on BN, which was 2.2 eV too low. Three more were stopped unfinished.", "properties": {"electron barrier": {"bar": "missed, with an error in a change of substrate of 0.63 eV, against a bar of 0.40 and 1.31 for predicting no change", "least_change_taken_as_resolved": "0.65 eV"}, "hole barrier": {"bar": "missed, with an error in a change of substrate of 0.80 eV, against a bar of 0.40 and 1.71 for predicting no change", "least_change_taken_as_resolved": "0.8 eV"}}, "failed": {"a barrier's change between two metals on one substrate": "an error of 0.44 eV, against a bar of 0.40 and 0.38 for predicting no change", "work of separation": "an error in a change of 1.04 J/m², against a bar of 0.45 and 0.54 for predicting no change"}}, "known_limit": "Against measurements of liquid metals on crystals with a gap, this method's works of separation did worse than predicting no change. They are those of ideal, clean faces, and can be many times the measured ones, above all on diamond, SiC and nitrides.", "warnings": ["Si₃Ge is a small ordered cell, which stands for a crystal whose mixed atoms are usually disordered. Its gap and band edges may differ from a random one's by a few tenths of an eV.", "Nothing tests how far the two crystals would react in time, or whether this interface could be grown. Other faces, endings or oxygen contents can give very different values."], "caution": "Some of these results are doubtful; see the notes after them.", "substrate": {"formula": "Si3Ge", "space_group": "P-4m2", "lattice_lengths_A": [3.868, 3.868, 5.496], "face": "(112)", "cells_in_the_ending": 1, "outer_planes_before_relaxing": "Si₃Ge, Si₃Ge at 2.0 Å", "on_the_relaxed_bare_face": "each element's outermost atom lies at a depth of 0.0 Å for Ge and 0.3 Å for Si", "hse06_gap_eV": 0.82, "r2scan_rvv10_gap_without_spin_orbit_coupling_eV": 0.47, "spin_orbit_coupling_included": true, "bare_ionisation_energy_eV": 5.25, "bare_electron_affinity_eV": 4.42}, "film": {"formula": "NiAl", "space_group": "Pm-3m", "lattice_lengths_A": [2.857, 2.857, 2.857], "face": "(110)", "cells_in_the_ending": 1, "outer_planes_before_relaxing": "NiAl, NiAl at 2.0 Å", "on_the_relaxed_bare_face": "each element's outermost atom lies at a depth of 0.0 Å for Al and 0.3 Å for Ni", "note": "The lattice lengths are the unstrained crystal's, and the bare levels the strained film's.", "bare_work_function_eV": 4.78}, "fit": "4 cells of NiAl(110) on 1 of Si₃Ge(112), with [001] along [1-10], in 42.4 Å² and 100 atoms; the film is strained by −4.0% and −4.3% in the plane and +2.4% along its normal", "values": {"electron_barrier_eV": 0.19, "hole_barrier_eV": 0.63, "work_of_separation_J_per_m2": 2.53, "shortest_distance_across_A": 2.24, "interface_dipole_eV": 0.16}, "standard_errors": {"electron_barrier_eV": 0.2, "hole_barrier_eV": 0.2, "interface_dipole_eV": 0.2}, "definitions": {"electron_barrier_eV": "The substrate's conduction edge less the Fermi level.", "hole_barrier_eV": "The Fermi level less the substrate's valence edge.", "work_of_separation_J_per_m2": "The energy to part the interface into two relaxed slabs, with the film still strained.", "shortest_distance_across_A": "The shortest distance between an atom of the substrate and one of the film.", "interface_dipole_eV": "How far joining raises the film's levels against the substrate's, from where a common vacuum level puts them.", "standard_errors": "Rough allowances for tied endings, a field in a slab, charge in r²SCAN's bands or a semimetal's gap on the k-mesh. They aren't statistical, and leave out the method's own error."}, "search": ["the learned potential PET-MAD, with D3's dispersion, relaxed 32 placings, and has a work of separation of 2.52 J/m² for this one", "Si₃Ge ends, before relaxing and in one cell of its face, in Si₃Ge, Si₃Ge at 2.0 Å", "NiAl ends, before relaxing and in one cell of its face, in NiAl, NiAl at 2.0 Å", "Si₃Ge's indices are on its ordered cell's axes, and its (112) is the (110) face of its parent diamond structure", "the far face of Si₃Ge, away from the interface, is capped with hydrogen, which the count of atoms includes"], "other_endings": [], "bonding": "shortest distance across 2.24 Å (Ni–Si, the film's atom first); contacts within 1.17 times their covalent radii and 0.7 Å of both atoms' shortest: Ni–Si 14.1 per nm² at 2.24–2.48 Å, Ni–Ge 4.7 per nm² at 2.56–2.57 Å, Al–Si 4.7 per nm² at 2.60–2.62 Å, Al–Ge 4.7 per nm² at 2.66–2.67 Å", "structure": {"cell_A": [[5.47, 0.0, 0.0], [0.0, 7.754, 0.0], [0.0, 0.0, 50.4]], "symbols": "Si Ge Si Si Si Ge Si Si Si Ge Si Si Si Ge Si Si Si Ge Si Si Si Ge Si Si Si Ge Si Si Si Ge Si Si Si Ge Si Si Si Ge Si Si Si Ge Si Si Si Ge Si Si H H H H Ni Al Ni Al Ni Al Ni Al Ni Al Ni Al Ni Al Ni Al Ni Al Ni Al Ni Al Ni Al Ni Al Ni Al Ni Al Ni Al Ni Al Ni Al Ni Al Ni Al Ni Al Ni Al Ni Al Ni Al", "substrate_atoms": 52, "positions_from_the_learned_potential_A": [[1.41, 3.8, 8.9], [2.72, 5.78, 8.91], [2.72, 1.87, 8.93], [1.35, 7.72, 8.93], [4.11, 1.85, 10.82], [0.01, 3.82, 10.82], [5.47, 7.69, 10.84], [4.1, 5.77, 10.85], [1.37, 7.66, 12.75], [2.73, 1.87, 12.77], [2.74, 5.75, 12.77], [1.37, 3.84, 12.79], [4.1, 5.72, 14.68], [0.0, 7.68, 14.7], [0.0, 3.8, 14.7], [4.1, 1.89, 14.72], [1.37, 3.79, 16.62], [2.74, 5.75, 16.64], [2.74, 1.88, 16.64], [1.37, 7.71, 16.66], [4.1, 1.86, 18.56], [0.0, 3.82, 18.58], [0.0, 7.7, 18.58], [4.1, 5.78, 18.6], [1.37, 7.69, 20.5], [2.74, 1.89, 20.52], [2.74, 5.77, 20.52], [1.37, 3.85, 20.54], [4.1, 5.76, 22.44], [0.0, 7.72, 22.46], [0.0, 3.84, 22.46], [4.1, 1.92, 22.48], [1.37, 3.83, 24.38], [2.74, 5.79, 24.4], [2.74, 1.91, 24.4], [1.37, 7.75, 24.42], [4.11, 1.88, 26.31], [5.46, 3.85, 26.32], [5.46, 7.72, 26.31], [4.1, 5.8, 26.37], [1.38, 7.69, 28.2], [2.71, 1.91, 28.26], [2.72, 5.77, 28.27], [1.36, 3.87, 28.27], [3.85, 5.73, 30.32], [5.45, 7.71, 30.08], [0.0, 3.84, 30.16], [3.88, 1.94, 30.33], [0.53, 3.8, 7.69], [3.62, 5.8, 7.67], [3.58, 1.84, 7.7], [0.48, 7.72, 7.71], [2.83, 7.71, 42.52], [4.2, 1.89, 42.73], [2.83, 1.89, 40.52], [4.19, 7.7, 40.56], [2.83, 7.7, 38.5], [4.2, 1.89, 38.49], [2.82, 1.89, 36.43], [4.19, 7.7, 36.45], [2.82, 7.7, 34.34], [4.21, 1.89, 34.38], [2.89, 1.89, 32.34], [4.25, 7.7, 32.42], [2.83, 3.83, 42.52], [4.2, 5.77, 42.73], [2.83, 5.76, 40.52], [4.19, 3.83, 40.56], [2.83, 3.83, 38.5], [4.2, 5.77, 38.49], [2.82, 5.76, 36.43], [4.19, 3.83, 36.45], [2.82, 3.83, 34.35], [4.21, 5.77, 34.38], [2.88, 5.77, 32.34], [4.25, 3.83, 32.44], [0.09, 7.71, 42.52], [1.46, 1.89, 42.73], [0.09, 1.89, 40.52], [1.46, 7.7, 40.56], [0.09, 7.7, 38.5], [1.46, 1.89, 38.49], [0.1, 1.89, 36.42], [1.47, 7.7, 36.45], [0.1, 7.7, 34.48], [1.43, 1.89, 34.29], [0.18, 1.91, 31.75], [1.5, 7.7, 32.25], [0.09, 3.83, 42.52], [1.46, 5.77, 42.73], [0.09, 5.76, 40.52], [1.46, 3.83, 40.56], [0.09, 3.83, 38.5], [1.46, 5.77, 38.49], [0.1, 5.77, 36.42], [1.47, 3.83, 36.45], [0.1, 3.83, 34.49], [1.42, 5.77, 34.29], [0.16, 5.74, 31.72], [1.51, 3.83, 32.26]], "relaxed_positions_A": [[1.41, 3.8, 8.9], [2.72, 5.78, 8.91], [2.72, 1.87, 8.93], [1.35, 7.72, 8.93], [4.11, 1.85, 10.82], [0.01, 3.82, 10.82], [5.47, 7.69, 10.84], [4.1, 5.77, 10.85], [1.37, 7.66, 12.75], [2.73, 1.87, 12.77], [2.74, 5.75, 12.77], [1.37, 3.84, 12.79], [4.1, 5.72, 14.68], [0.0, 7.68, 14.7], [0.0, 3.8, 14.7], [4.1, 1.89, 14.72], [1.37, 3.79, 16.62], [2.74, 5.75, 16.64], [2.74, 1.88, 16.64], [1.37, 7.71, 16.66], [4.1, 1.86, 18.56], [0.0, 3.82, 18.58], [0.0, 7.7, 18.58], [4.1, 5.78, 18.6], [1.37, 7.69, 20.5], [2.74, 1.89, 20.52], [2.74, 5.77, 20.52], [1.37, 3.85, 20.54], [4.1, 5.76, 22.44], [0.0, 7.72, 22.46], [0.0, 3.84, 22.46], [4.1, 1.92, 22.48], [1.37, 3.83, 24.38], [2.74, 5.79, 24.4], [2.74, 1.91, 24.4], [1.37, 7.75, 24.42], [4.11, 1.89, 26.32], [5.47, 3.84, 26.32], [5.47, 7.72, 26.32], [4.11, 5.8, 26.36], [1.39, 7.69, 28.21], [2.72, 1.91, 28.26], [2.74, 5.77, 28.27], [1.36, 3.87, 28.27], [3.85, 5.72, 30.33], [5.44, 7.71, 30.09], [0.01, 3.84, 30.17], [3.87, 1.95, 30.34], [0.53, 3.8, 7.69], [3.62, 5.8, 7.67], [3.58, 1.84, 7.7], [0.48, 7.72, 7.71], [2.8, 7.71, 42.6], [4.17, 1.9, 42.81], [2.8, 1.89, 40.6], [4.17, 7.71, 40.64], [2.8, 7.71, 38.58], [4.17, 1.89, 38.57], [2.79, 1.89, 36.46], [4.16, 7.71, 36.51], [2.79, 7.71, 34.38], [4.18, 1.89, 34.42], [2.87, 1.89, 32.35], [4.25, 7.71, 32.47], [2.8, 3.83, 42.6], [4.17, 5.77, 42.81], [2.8, 5.77, 40.6], [4.17, 3.83, 40.64], [2.8, 3.83, 38.58], [4.17, 5.77, 38.57], [2.79, 5.77, 36.46], [4.16, 3.83, 36.52], [2.79, 3.83, 34.4], [4.18, 5.77, 34.42], [2.87, 5.78, 32.35], [4.25, 3.83, 32.49], [0.07, 7.71, 42.6], [1.43, 1.9, 42.81], [0.07, 1.89, 40.6], [1.43, 7.71, 40.64], [0.07, 7.71, 38.58], [1.43, 1.89, 38.57], [0.07, 1.89, 36.46], [1.45, 7.71, 36.51], [0.08, 7.71, 34.54], [1.4, 1.89, 34.31], [0.16, 1.92, 31.73], [1.48, 7.71, 32.29], [0.07, 3.83, 42.6], [1.43, 5.77, 42.81], [0.07, 5.77, 40.6], [1.43, 3.83, 40.64], [0.07, 3.83, 38.58], [1.43, 5.77, 38.57], [0.07, 5.77, 36.46], [1.45, 3.83, 36.51], [0.08, 3.83, 34.55], [1.4, 5.77, 34.31], [0.14, 5.75, 31.73], [1.49, 3.84, 32.31]], "largest_force_eV_per_A": 0.014}, "notes_on_the_results": {"warnings": ["Alone, the slab of Si₃Ge has states deep in its gap, as a face that isn't fully reconstructed does. Its bare levels, the dipole and the work may therefore be far from a real surface's, and so may the line-up where the crystals hardly bond.", "The Fermi level has reached r²SCAN's own conduction band, whose carriers hold it back, so the barriers are less sure. The edges are read just behind the relaxed atoms."]}, "run_times": ["structure search with the learned potential PET-MAD and D3 (100 atoms): 252 s on 16 vCPUs (AMD EPYC).", "r²SCAN+rVV10 potentials and edges of a bulk crystal in our DFT code (4 atoms): 4 s on 16 vCPUs (AMD EPYC).", "HSE06 band edges of a bulk crystal in our DFT code (4 atoms): 7 s on 16 vCPUs (AMD EPYC).", "r²SCAN+rVV10 relaxation of a slab in our DFT code, 3 runs (48 to 100 atoms): 66 to 198 s each on 16 vCPUs (AMD EPYC).", "r²SCAN+rVV10 single point of a slab in our DFT code, 3 runs (48 to 100 atoms): 39 to 150 s each on 16 vCPUs (AMD EPYC)."]}